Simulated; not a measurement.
{"property": "cleavage with guests", "host": "Ru", "host_structure": "hcp", "plane": "(0 0 0 1)", "guest": "Co on Ru sites", "coverage": "7.9 per nm², which is 1 in 2 of the plane's own cells", "series": ["The cleavage of hcp Ru on (0 0 0 1), with guests on Ru sites, 1 in 2 cells", "The cleavage of hcp Ru on (0 0 0 1), with Co on Ru sites"], "definition": "The guests lie in an ordered sheet at the cut. The work of separation is the energy to part the crystal at a cut, per unit area, and so is the sum of the two new faces' energies. The rigid one moves the two sides apart with no atom relaxed, and the traction is its slope with the opening. The relaxed work's change for each guest is the guest's energy on the new face less that in the crystal, which is the segregation energy in Rice and Wang's theory of embrittlement. A negative one weakens the crystal. The number of guests is fixed, as in a fast fracture, and every cell is neutral. The relaxed work takes them from their lowest form in the crystal to their lowest on a face, and the rigid one parts the crystal as it has relaxed around them. The rigid values are those of one cut. The cut one layer further along, or one that leaves the guests on the other half, can be weaker. Other defects of the same atoms in the crystal, such as an interstitial guest beside a vacancy, weren't searched, and may be lower. The z axis is the plane's normal, so a slab's upper face is (0 0 0 1).", "method": "r²SCAN in VASP 6.6.1 (a patched build), on 16 sites that are 17.0 Å thick, in a cell of 2.70 × 4.68 Å, with about 12.5 Å of vacuum once they're apart. The learned potential PET-MAD ranked the plane's cuts, of which r²SCAN's lowest was taken, and searched the clean faces for a reconstruction in this cell. It then relaxed the guest from the faces' outermost Ru sites, and from each sort of Ru site in the crystal, in 22 relaxations. r²SCAN relaxed the lowest forms, and every value and structure here is DFT's. In the crystal the plane's lattice and the cell's lean were held, and its height relaxed on the coarser mesh, so the traction at no opening isn't quite zero. The guest started from 6 and 2 μB, which VASP spreads over all its valence electrons, so that its d shell gets under half. In the guest's relaxations, the host's own atoms were given moments only on a face whose clean form has some. Proposed forms in which a layer peels off, or a whole dense plane of a clean face slides onto other sites, were left out, since in a metastable crystal they begin another phase. The slab's middle, with 4 of its atoms, was held as in the crystal. The rest was relaxed on 50 k-points, and the energy is on 150 k-points, with Methfessel–Paxton smearing of 0.16 eV and, where its faces differ, a dipole correction. A relaxation had that only if the slab has a gap and its two vacuum levels differ by over 1 eV. The closed cell has the same points in the plane, and its cut was opened by lengthening its third vector, with fewer points along that as it opens, which can move the curve's tail by up to 3% of the work. All values are from plane waves to 600 eV and the PAW datasets Ru_sv_GW and Co_sv_GW. Stresses were corrected for the basis's Pulay stress. Moments, parallel on each face, were tried on any d elements among the atoms that lose bonds. A magnetic state is given if it's over 4 meV lower, so where moments are just setting in, a traction can be too high by a few per cent of the peak. PBEsol, RPBE and r²SCAN+rVV10 repeated the key energies, and the traction at r²SCAN's peak, as single points on its structures, strained to their own lattices, but for r²SCAN+rVV10, which is on r²SCAN's. The other functionals had the starting moments of r²SCAN's magnetic states, and tried no others. Bader's charges are from critic2. Neighbours are listed out to 3.22 Å, or to 1.22 times the nearest one's distance if that is more, and gaps are those on the k-mesh. There is no spin–orbit coupling, zero-point motion or temperature.", "known_errors": "On the cases calculated so far, the main method missed its check against published measurements, most of them taken from abstracts or at second hand: against solutes' measured enthalpies of segregation to elements' surfaces, the sign was right in 63 of 69. The size was off by 85% (0.33 eV) at the median of 30, and typically 1.7 times the measured one, and the order was right in 87% of the pairs whose measurements differ by over 30%. In a few tests, a finer k-mesh, a thicker slab or single points in a second code, our DFT code, moved a guest's change in the relaxed work by about 0.01 eV, or under 1% of its cell's work. A harder search of 9 random cases moved none by over 0.01 eV. Those forms are included, but a face, or a guest on a site, may have a lower one too. The changes in the rigid work and the traction depend far more on the guest's form, and on how it lies to the cut: with N in AlN, two equally low forms give the first as 0.0 and −1.0 eV. ", "doubts": ["Some of these results are doubtful; see the notes after them."], "change_in_the_relaxed_work_eV_per_guest": {"r2SCAN": -0.37, "PBEsol": -0.2, "RPBE": -0.24, "r2SCAN+rVV10": -0.38}, "agreement_on_that_change": "The methods agree on the sign. They span 0.18 eV, or 61% of their mean size.", "change_in_the_relaxed_work_percent": {"r2SCAN": -8.1, "PBEsol": -4.2, "RPBE": -6.2, "r2SCAN+rVV10": -7.4}, "change_in_the_rigid_work_eV_per_guest": {"r2SCAN": -0.43, "PBEsol": -0.23, "RPBE": -0.28, "r2SCAN+rVV10": -0.45}, "change_in_the_peak_traction_percent": {"r2SCAN": -8.5, "PBEsol": -4.7, "RPBE": -7.3, "r2SCAN+rVV10": -8.3}, "agreement_on_the_traction's_change": "The methods agree on the sign. They span 3.8 percentage points, or 53% of their mean size.", "relaxed_work_of_separation_J_per_m2": {"with_guests": {"r2SCAN": 5.27, "PBEsol": 5.86, "RPBE": 4.57, "r2SCAN+rVV10": 6.04}, "clean": {"r2SCAN": 5.74, "PBEsol": 6.12, "RPBE": 4.87, "r2SCAN+rVV10": 6.53}}, "peak_traction_GPa": {"with_guests": {"r2SCAN": 36.3, "PBEsol": 40.1, "RPBE": 32.4, "r2SCAN+rVV10": 38.5}, "clean": {"r2SCAN": 39.6, "PBEsol": 42.1, "RPBE": 34.9, "r2SCAN+rVV10": 42.0}}, "cut": {"bonds_broken_in_the_cell": "6 Ru–Ru of 2.64 Å", "outermost_atoms": "2 Ru on both faces", "gap_between_its_atomic_planes_ang": 2.13}, "perfect_crystal_r2SCAN": {"space_group": "P6_3/mmc (194)", "conventional_cell_to_which_the_indices_refer": {"a_ang": 2.704, "c_ang": 4.26, "gamma": 120.0}, "atoms": [{"element": "Ru", "neighbours_ang": "6 Ru at 2.641, 6 Ru at 2.704", "bader_charge_e": 0.0}]}, "guest_in_the_crystal_r2SCAN": {"distance_from_the_cut's_middle_ang": 1.04, "neighbours_ang": "6 Ru at 2.593, 2 Ru at 2.696, 2 Co at 2.704, 2 Ru at 2.712", "bader_charge_e": 0.18, "moment_muB": 1.65, "expansion_along_the_normal_on_the_coarser_mesh_ang": -0.16, "that_on_the_finer_mesh_estimated_from_its_remaining_stress_ang": -0.11, "starts_on_the_coarser_mesh": [{"start": "one of the search's, from 6 μB on the guest", "ended": "as the one given"}, {"start": "one of the search's, from 2 μB on the guest", "energy_eV": 0.0}], "structure": {"cell_ang": [[2.704, 0.0, 0.0], [0.0, 4.684, 0.0], [0.0, 0.0, 16.88]], "atoms_ang": ["Ru -1.352 -0.760 1.030", "Ru -1.352 0.783 3.139", "Ru -1.352 -0.782 5.259", "Ru -1.352 0.781 7.385", "Ru -1.352 -0.782 9.511", "Ru -1.352 0.783 11.631", "Ru -1.352 -0.760 13.741", "Ru 0.000 1.539 1.024", "Ru 0.000 3.121 3.135", "Ru 0.000 1.561 5.264", "Ru 0.000 3.120 7.385", "Ru 0.000 1.561 9.506", "Ru 0.000 3.121 11.635", "Ru 0.000 1.539 13.746", "Ru 0.000 3.129 15.825", "Co -1.352 0.779 15.825"]}}, "guest_on_a_face_r2SCAN": {"face": "upper", "height_over_the_host's_outermost_atom_ang": -0.01, "neighbours_ang": "3 Ru at 2.539, 4 Ru at 2.704, 2 Co at 2.704", "bader_charge_e": 0.17, "moment_muB": 1.94, "work_function_eV": {"upper_face": 4.7, "lower_face": 4.99}, "moment_muB_per_cell": 1.66, "starts_on_the_coarser_mesh": [{"start": "one of the search's, from 6 μB on the guest", "ended": "as the one given"}, {"start": "one of the search's, from 2 μB on the guest", "energy_eV": 0.0}], "structure": {"cell_ang": [[2.704, 0.0, 0.0], [0.0, 4.684, 0.0], [0.0, 0.0, 27.4]], "atoms_ang": ["Ru -1.351 -0.785 6.336", "Ru -1.351 0.778 8.379", "Ru -1.351 -0.780 10.516", "Ru -1.351 0.781 12.641", "Ru -1.351 -0.781 14.771", "Ru -1.351 0.778 16.896", "Ru -1.351 -0.767 19.011", "Ru 0.001 1.559 6.333", "Ru 0.001 3.122 8.376", "Ru 0.001 1.561 10.515", "Ru 0.001 3.123 12.641", "Ru 0.001 1.561 14.771", "Ru 0.001 3.122 16.899", "Ru 0.001 1.545 19.020", "Ru 0.001 3.121 21.042", "Co -1.351 0.780 21.028"]}}, "clean_slab_r2SCAN": {"work_function_eV": 4.99, "largest_move_from_the_crystal's_sites_ang": 0.09}, "rigid_opening_with_guests_r2SCAN": {"columns": ["opening_ang", "energy_J_per_m2", "traction_GPa", "largest_moment_muB"], "rows": ["0 | 0.0 | -0.33 | 1.65", "0.25 | 0.432 | 29.0 | 1.86", "0.45 | 1.088 | 35.4 | 1.95", "0.57 | 1.52 | 36.3 | 1.98", "0.65 | 1.809 | 35.8 | 2.0", "0.9 | 2.659 | 31.8 | 2.03", "1.4 | 3.927 | 19.3 | 2.03", "2.2 | 4.899 | 6.86 | 2.01", "apart | 5.377 | – | 1.99"]}, "rigid_opening_clean_r2SCAN": {"columns": ["opening_ang", "energy_J_per_m2", "traction_GPa"], "rows": ["0 | 0.0 | 0.14", "0.25 | 0.514 | 33.9", "0.45 | 1.261 | 39.5", "0.5 | 1.456 | 39.6", "0.65 | 2.04 | 38.6", "0.9 | 2.95 | 34.0", "1.4 | 4.333 | 21.6", "2.2 | 5.42 | 7.55", "apart | 5.915 | –"]}, "notes_on_the_results": {"doubts": ["From either of two starts, a single point for PBEsol's value kept under half the moments of the state that it repeats, so it may be another magnetic state's."]}, "run_times": ["r²SCAN relaxation of the crystal, in VASP (2 atoms): 491 s on 16 vCPUs (AMD EPYC).", "a search of cuts and their faces on the learned potential PET-MAD (8 atoms): 147 s on 16 vCPUs (AMD EPYC).", "r²SCAN relaxation of a slab, in VASP, 4 runs (8 to 16 atoms): 353 to 3,325 s each on 16 vCPUs (AMD EPYC, Intel Xeon).", "r²SCAN trial of moments, in VASP, 2 runs (8 to 16 atoms): 485 to 1,226 s each on 16 vCPUs (AMD EPYC, Intel Xeon).", "r²SCAN relaxation of a slab, from a shake, in VASP, 2 runs (8 to 16 atoms): 817 to 2,263 s each on 16 vCPUs (AMD EPYC, Intel Xeon).", "a search of faces in a wider cell on the learned potential PET-MAD (16 atoms): 81 s on 16 vCPUs (Intel Xeon).", "a search of a guest's sites on the learned potential PET-MAD (16 atoms): 87 s on 16 vCPUs (AMD EPYC).", "r²SCAN single point of the closed cell, in VASP, 3 runs (16 atoms): 459 to 3,378 s each on 16 vCPUs (AMD EPYC).", "r²SCAN single point of a slab, in VASP, 4 runs (16 atoms): 1,369 to 6,844 s each on 16 vCPUs (AMD EPYC, Intel Xeon).", "r²SCAN single point of a partly opened cut, in VASP, 14 runs (16 atoms): 804 to 11,647 s each on 16 vCPUs (AMD EPYC, Intel Xeon).", "PBEsol relaxation of the crystal, in VASP (2 atoms): 73 s on 16 vCPUs (AMD EPYC).", "PBEsol single point of the closed cell, in VASP, 3 runs (16 atoms): 629 to 3,137 s each on 16 vCPUs (AMD EPYC, Intel Xeon).", "PBEsol single point of a slab, in VASP, 6 runs (16 atoms): 465 to 4,401 s each on 16 vCPUs (AMD EPYC, Intel Xeon).", "PBEsol single point of a partly opened cut, in VASP, 3 runs (16 atoms): 540 to 4,033 s each on 16 vCPUs (AMD EPYC, Intel Xeon).", "RPBE relaxation of the crystal, in VASP (2 atoms): 80 s on 16 vCPUs (AMD EPYC).", "RPBE single point of the closed cell, in VASP, 3 runs (16 atoms): 473 to 4,636 s each on 16 vCPUs (Intel Xeon).", "RPBE single point of a slab, in VASP, 4 runs (16 atoms): 535 to 1,702 s each on 16 vCPUs (AMD EPYC, Intel Xeon).", "RPBE single point of a partly opened cut, in VASP, 2 runs (16 atoms): 650 to 1,800 s each on 16 vCPUs (AMD EPYC, Intel Xeon).", "r²SCAN+rVV10 single point of the closed cell, in VASP, 2 runs (16 atoms): 1,015 to 1,925 s each on 16 vCPUs (AMD EPYC).", "r²SCAN+rVV10 single point of a slab, in VASP, 4 runs (16 atoms): 740 to 7,618 s each on 16 vCPUs (AMD EPYC, Intel Xeon).", "r²SCAN+rVV10 single point of a partly opened cut, in VASP, 2 runs (16 atoms): 1,207 to 3,809 s each on 16 vCPUs (AMD EPYC, Intel Xeon).", "r²SCAN relaxation of the crystal with its guest, in VASP, 2 runs (16 atoms): 3,013 to 5,265 s each on 16 vCPUs (AMD EPYC)."]}